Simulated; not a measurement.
{"material": "Fm-3m Co₂FeAl(110) on R-3m Ba₃As₂O₈(01-12)", "family": "metals on semiconductors and insulators", "design": {"substrate": "Ba3As2O8", "film": "Co2FeAl", "fit": 1}, "method": "One abrupt interface between two stoichiometric slabs in vacuum, at 0 K, with the film strained to the substrate. Indices are on the axes of each space group's standard setting. Each crystal was relaxed beforehand in r²SCAN+rVV10 in VASP. The learned potential PET-MAD ranked its faces and endings, and with D3 chose the arrangement, and but for magnetic metals and some other magnets set the film's thinning and inner displacements and each slab's far face, which DFT holds as they are. r²SCAN+rVV10 in our DFT code (PAW, 480 eV, dipole correction) relaxed up to 6 Å on each side of the interface, and the same atoms of each slab alone, for up to three pairs of endings. The values are those of the pair with the highest work of separation less the cost of its two cuts, which is the potential's less what the bare slabs gain in DFT. Band edges are those of the unstrained bulk crystals in HSE06, plus any spin–orbit shift from r²SCAN in VASP, lined up by the atoms' potentials in each slab's middle, and followed to the interface along any field there.", "check_against_measurements": {"summary": "The barriers were compared with published measurements on 249 pairs, whatever face was measured and with a pair's two barriers related by its measured gap, and were 0.45 eV off for electrons and 0.53 for holes (root mean square), with the largest misses on wide gaps. Their differences between two substrates under one metal beat predicting none, though for electrons only narrowly without the gaps of over 5 eV, but those between two metals on one substrate didn't: they were 0.44 eV off against 0.38, though 70% of those measured at 0.2 eV or more had the right sign. The works were compared with those of 62 pairs, mostly from liquid drops on ceramics or glass and then raised by 28% (the median by which the solid metals' calculated surface energies exceed their liquids' measured surface tensions), and were 0.76 J/m² too high on average, most of all on nitrides, SiC and diamond, and their differences were worse than predicting none (1.04 against 0.54 J/m²). The dipole is unchecked. Where two metals' barriers were calculated to differ by 0.65 eV or more, the measured difference was typically a third of that, so a ranking of metals is the calculation's, and may not hold in real contacts. The 25 electron barriers that were calculated at 0.6 eV or less, with 1.5 eV or more for holes, were 0.5 eV too low on average. About a fifth of the library was added after this comparison: most of its magnets, ordered alloys and semimetals, every crystal of over 24 atoms, and those with Pr, Nd or a noble gas. Eleven electron barriers with those metals, seven of them Cr's, were then 0.77 eV off, or 0.43 without Cr on BN, which was 2.2 eV too low. Three more were stopped unfinished.", "properties": {"electron barrier": {"bar": "missed, with an error in a change of substrate of 0.63 eV, against a bar of 0.40 and 1.31 for predicting no change", "least_change_taken_as_resolved": "0.65 eV"}, "hole barrier": {"bar": "missed, with an error in a change of substrate of 0.80 eV, against a bar of 0.40 and 1.71 for predicting no change", "least_change_taken_as_resolved": "0.8 eV"}}, "failed": {"a barrier's change between two metals on one substrate": "an error of 0.44 eV, against a bar of 0.40 and 0.38 for predicting no change", "work of separation": "an error in a change of 1.04 J/m², against a bar of 0.45 and 0.54 for predicting no change"}}, "known_limit": "Against measurements of liquid metals on crystals with a gap, this method's works of separation did worse than predicting no change. They are those of ideal, clean faces, and can be many times the measured ones, above all on diamond, SiC and nitrides. Our DFT code often warns that a k-mesh, which is shifted off Γ, lacks the crystal's symmetry. For 107 bulk crystals with that warning, the HSE06 gaps were within 0.1 eV of VASP's. Its effect on the slabs is untested.", "warnings": ["Nothing tests how far the two crystals would react in time, or whether this interface could be grown. Other faces, endings or oxygen contents can give very different values."], "substrate": {"formula": "Ba3As2O8", "space_group": "R-3m", "lattice_lengths_A": [5.752, 5.752, 21.204], "face": "(01-12)", "cells_in_the_ending": 1, "outer_planes_before_relaxing": "BaO, O at 0.5 Å, As at 1.2 Å, BaO₄ at 2.0 Å", "on_the_relaxed_bare_face": "each element's outermost atom lies at a depth of 0.0 Å for O, 0.5 Å for Ba and 1.2 Å for As", "hse06_gap_eV": 6.27, "r2scan_rvv10_gap_without_spin_orbit_coupling_eV": 5.1, "spin_orbit_coupling_included": true, "bare_ionisation_energy_eV": 6.98, "bare_electron_affinity_eV": 0.71}, "film": {"formula": "Co2FeAl", "space_group": "Fm-3m", "lattice_lengths_A": [5.644, 5.644, 5.644], "face": "(110)", "cells_in_the_ending": 1, "outer_planes_before_relaxing": "Co₂FeAl, Co₂FeAl at 2.0 Å", "on_the_relaxed_bare_face": "each element's outermost atom lies at a depth of 0.0 Å for Al, 0.1 Å for Co and 0.1 Å for Fe", "note": "The lattice lengths are the unstrained crystal's, and the bare levels the strained film's.", "bare_work_function_eV": 4.87}, "fit": "2 cells of Co₂FeAl(110) on 1 of Ba₃As₂O₈(01-12), with [001] along [2-1-10], in 44.9 Å² and 100 atoms; the film is strained by +1.9% and −2.2% in the plane and +0.1% along its normal", "values": {"electron_barrier_eV": 1.88, "hole_barrier_eV": 4.39, "work_of_separation_J_per_m2": 0.59, "shortest_distance_across_A": 2.07, "interface_dipole_eV": 2.28}, "standard_errors": {}, "definitions": {"electron_barrier_eV": "The substrate's conduction edge less the Fermi level.", "hole_barrier_eV": "The Fermi level less the substrate's valence edge.", "work_of_separation_J_per_m2": "The energy to part the interface into two relaxed slabs, with the film still strained.", "shortest_distance_across_A": "The shortest distance between an atom of the substrate and one of the film.", "interface_dipole_eV": "How far joining raises the film's levels against the substrate's, from where a common vacuum level puts them."}, "search": ["the learned potential PET-MAD, with D3's dispersion, relaxed 32 placings, and has a work of separation of 0.78 J/m² for this one", "Ba₃As₂O₈ ends, before relaxing and in one cell of its face, in BaO, O at 0.5 Å, As at 1.2 Å, BaO₄ at 2.0 Å", "Co₂FeAl ends, before relaxing and in one cell of its face, in Co₂FeAl, Co₂FeAl at 2.0 Å", "the potential has no spin, and was given Ni in place of Co and Cr in place of Fe", "in the search, ferromagnetic Co₂FeAl kept its bulk's structure throughout"], "other_endings": [], "bonding": "shortest distance across 2.07 Å (Fe–O, the film's atom first); contacts within 1.17 times their covalent radii and 0.7 Å of both atoms' shortest: Fe–O 2.2 per nm² at 2.07 Å, Al–Ba 2.2 per nm² at 3.03 Å, Co–Ba 6.7 per nm² at 3.51–3.72 Å", "structure": {"cell_A": [[5.752, 0.0, 0.0], [0.0, 7.809, 0.0], [0.0, 0.0, 43.2]], "symbols": "O Ba O As O O Ba O O As O Ba O O Ba O As O O Ba O O As O Ba O O Ba O As O O Ba O O As O Ba O O Ba O As O O Ba O O As O Ba O Co Co Fe Al Co Co Fe Al Co Co Fe Al Co Co Fe Al Co Co Fe Al Co Co Fe Al Co Co Fe Al Co Co Fe Al Co Co Fe Al Co Co Fe Al Co Co Fe Al Co Co Fe Al", "substrate_atoms": 52, "positions_from_the_learned_potential_A": [[5.75, 6.04, 6.58], [2.87, 5.35, 7.1], [5.74, 1.01, 7.37], [5.75, 7.21, 7.8], [1.45, 3.78, 8.67], [4.3, 3.78, 8.67], [2.88, 1.48, 8.82], [4.34, 6.94, 8.78], [1.41, 6.94, 8.78], [5.75, 3.59, 9.54], [0.0, 2.08, 10.31], [2.88, 5.32, 10.65], [5.75, 4.79, 10.75], [2.88, 0.26, 11.2], [0.0, 7.52, 11.33], [2.88, 2.97, 11.69], [2.88, 1.45, 12.41], [4.26, 5.88, 13.12], [1.49, 5.88, 13.12], [0.0, 3.57, 13.25], [1.49, 1.27, 13.38], [4.26, 1.27, 13.38], [2.88, 5.69, 14.09], [2.88, 4.16, 14.81], [0.0, 7.44, 15.1], [2.88, 6.9, 15.29], [0.0, 2.36, 15.72], [2.88, 1.83, 15.9], [0.0, 5.1, 16.2], [0.0, 3.57, 16.92], [1.39, 0.19, 17.62], [4.36, 0.19, 17.62], [2.88, 5.69, 17.76], [4.36, 3.39, 17.89], [1.39, 3.39, 17.89], [0.0, 0.0, 18.6], [0.01, 6.29, 19.34], [2.88, 1.67, 19.66], [5.74, 1.18, 19.84], [2.92, 4.39, 20.2], [0.03, 3.94, 20.23], [2.86, 7.15, 20.75], [2.89, 5.6, 21.41], [4.22, 1.85, 22.87], [1.57, 2.07, 22.39], [0.09, 7.65, 22.25], [1.45, 5.37, 22.25], [4.32, 5.41, 22.28], [2.71, 1.84, 23.65], [2.32, 0.39, 24.46], [5.74, 3.85, 23.73], [2.56, 3.26, 24.62], [1.03, 7.57, 36.62], [3.91, 7.57, 36.62], [5.35, 1.71, 36.62], [2.47, 1.71, 36.62], [3.91, 1.71, 34.62], [1.03, 1.71, 34.62], [2.47, 7.57, 34.62], [5.35, 7.57, 34.62], [1.03, 7.57, 32.62], [3.91, 7.57, 32.62], [5.35, 1.71, 32.62], [2.47, 1.71, 32.62], [3.91, 1.71, 30.62], [1.03, 1.71, 30.62], [2.47, 7.57, 30.62], [5.35, 7.57, 30.62], [1.03, 7.57, 28.62], [3.91, 7.57, 28.62], [5.35, 1.71, 28.62], [2.47, 1.71, 28.62], [3.91, 1.71, 26.63], [1.03, 1.71, 26.63], [2.47, 7.57, 26.63], [5.35, 7.57, 26.63], [1.03, 3.66, 36.62], [3.91, 3.66, 36.62], [5.35, 5.62, 36.62], [2.47, 5.62, 36.62], [3.91, 5.62, 34.62], [1.03, 5.62, 34.62], [2.47, 3.66, 34.62], [5.35, 3.66, 34.62], [1.03, 3.66, 32.62], [3.91, 3.66, 32.62], [5.35, 5.62, 32.62], [2.47, 5.62, 32.62], [3.91, 5.62, 30.62], [1.03, 5.62, 30.62], [2.47, 3.66, 30.62], [5.35, 3.66, 30.62], [1.03, 3.66, 28.62], [3.91, 3.66, 28.62], [5.35, 5.62, 28.62], [2.47, 5.62, 28.62], [3.91, 5.62, 26.63], [1.03, 5.62, 26.63], [2.47, 3.66, 26.63], [5.35, 3.66, 26.63]], "relaxed_positions_A": [[5.75, 6.04, 6.58], [2.87, 5.35, 7.1], [5.74, 1.01, 7.37], [5.75, 7.21, 7.8], [1.45, 3.78, 8.67], [4.3, 3.78, 8.67], [2.88, 1.48, 8.82], [4.34, 6.94, 8.78], [1.41, 6.94, 8.78], [5.75, 3.59, 9.54], [0.0, 2.08, 10.31], [2.88, 5.32, 10.65], [5.75, 4.79, 10.75], [2.88, 0.26, 11.2], [0.0, 7.52, 11.33], [2.88, 2.97, 11.69], [2.88, 1.45, 12.41], [4.26, 5.88, 13.12], [1.49, 5.88, 13.12], [0.0, 3.57, 13.25], [1.49, 1.27, 13.38], [4.26, 1.27, 13.38], [2.88, 5.69, 14.09], [2.88, 4.16, 14.81], [0.0, 7.44, 15.1], [2.88, 6.9, 15.29], [0.0, 2.36, 15.72], [2.88, 1.83, 15.9], [0.0, 5.1, 16.2], [0.0, 3.57, 16.92], [1.39, 0.19, 17.62], [4.36, 0.19, 17.62], [2.88, 5.69, 17.76], [4.36, 3.39, 17.89], [1.39, 3.39, 17.89], [0.0, 0.0, 18.6], [-0.0, 6.27, 19.27], [2.88, 1.71, 19.7], [5.74, 1.16, 19.84], [2.91, 4.43, 20.2], [0.02, 3.94, 20.29], [2.81, 7.17, 20.69], [2.86, 5.64, 21.4], [4.17, 2.03, 22.45], [1.47, 2.24, 22.17], [0.09, 7.72, 22.32], [1.43, 5.41, 22.25], [4.3, 5.49, 22.26], [2.71, 1.98, 23.33], [2.37, 0.52, 24.1], [5.68, 3.92, 23.76], [2.69, 3.3, 24.41], [1.11, 7.63, 36.49], [3.98, 7.63, 36.49], [5.42, 1.77, 36.49], [2.54, 1.77, 36.49], [3.98, 1.77, 34.49], [1.11, 1.77, 34.49], [2.54, 7.63, 34.49], [5.42, 7.63, 34.49], [1.11, 7.63, 32.5], [3.98, 7.63, 32.5], [5.42, 1.77, 32.5], [2.54, 1.77, 32.5], [3.98, 1.77, 30.51], [1.11, 1.77, 30.51], [2.54, 7.63, 30.5], [5.42, 7.63, 30.5], [1.11, 7.63, 28.47], [3.97, 7.63, 28.47], [5.42, 1.76, 28.53], [2.54, 1.76, 28.51], [4.03, 1.78, 26.56], [1.07, 1.79, 26.55], [2.54, 7.65, 26.38], [5.42, 7.6, 26.47], [1.11, 3.72, 36.49], [3.98, 3.72, 36.49], [5.42, 5.68, 36.49], [2.54, 5.68, 36.49], [3.98, 5.68, 34.49], [1.11, 5.68, 34.49], [2.54, 3.72, 34.49], [5.42, 3.72, 34.49], [1.11, 3.72, 32.5], [3.98, 3.72, 32.5], [5.42, 5.68, 32.5], [2.54, 5.68, 32.5], [3.98, 5.68, 30.52], [1.11, 5.68, 30.51], [2.54, 3.72, 30.54], [5.42, 3.72, 30.51], [1.16, 3.73, 28.56], [3.93, 3.73, 28.56], [5.42, 5.69, 28.54], [2.54, 5.69, 28.53], [3.97, 5.66, 26.57], [1.11, 5.66, 26.57], [2.56, 3.71, 26.43], [5.42, 3.74, 26.77]], "largest_force_eV_per_A": 0.079}, "run_times": ["structure search with the learned potential PET-MAD and D3 (100 atoms): 186 s on 16 vCPUs (Intel Xeon).", "r²SCAN+rVV10 potentials and edges of a bulk crystal in our DFT code (13 atoms): 8 s on 16 vCPUs (AMD EPYC).", "HSE06 band edges of a bulk crystal in our DFT code (13 atoms): 15 s on 16 vCPUs (AMD EPYC).", "r²SCAN+rVV10 relaxation of a slab in our DFT code, 3 runs (48 to 100 atoms): 49 to 1,856 s each on 16 vCPUs (AMD EPYC, Intel Xeon).", "r²SCAN+rVV10 single point of a slab in our DFT code, 3 runs (48 to 100 atoms): 69 to 1,089 s each on 16 vCPUs (AMD EPYC, Intel Xeon)."]}